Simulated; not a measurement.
{"material": "F-43m GaP(110) on I4mm BaSrTi₂O₆(100) [perovskite (110)]", "family": "junctions of semiconductors and insulators", "design": {"substrate": "BaSrTi2O6", "film": "GaP", "fit": 1}, "method": "One abrupt interface between two stoichiometric slabs in vacuum, at 0 K, with the film strained to the substrate. Indices are on the axes of each space group's standard setting. Each crystal was relaxed beforehand in r²SCAN+rVV10 in VASP. The learned potential PET-MAD ranked its faces and endings, and with D3 chose the arrangement, and but for magnetic metals and some other magnets set the film's thinning and inner displacements and each slab's far face, which DFT holds as they are. r²SCAN+rVV10 in our DFT code (PAW, 480 eV, dipole correction) relaxed up to 6 Å on each side of the interface, and the same atoms of each slab alone, for up to three pairs of endings. The values are those of the pair with the highest work of separation less the cost of its two cuts, which is the potential's less what the bare slabs gain in DFT. Band edges are those of the unstrained bulk crystals in HSE06, plus any spin–orbit shift from r²SCAN in VASP, lined up by the atoms' potentials in each slab's middle, and followed to the interface along any field there.", "check_against_measurements": {"summary": "The valence offsets were compared with published measurements on 103 pairs, whatever face was measured, and the conduction offsets on 40, many of them derived from measured gaps. They were 0.91 and 0.93 eV off (root mean square). Half of the valence offsets were within 0.38 eV, but 19 missed by over 1 eV, and the worst by 3.9 eV. Sorted afterwards, those with a face that is said to be made neutral by a partly filled plane, or with a warning of a field, did no better than predicting no change, and those with a gap of over 6 eV were about 1.2 eV off. The work and the dipole are unchecked. About a fifth of the library was added after this comparison: most of its magnets, ordered alloys and semimetals, every crystal of over 24 atoms, and those with Pr, Nd or a noble gas.", "properties": {"valence offset": {"bar": "missed, with a mean error in a change of 0.92 eV, against a bar of 0.35 and 1.76 for predicting no change", "least_change_taken_as_resolved": "0.95 eV"}, "conduction offset": {"bar": "missed, with a mean error in a change of 0.70 eV, against a bar of 0.35 and 1.42 for predicting no change", "least_change_taken_as_resolved": "0.95 eV"}}}, "known_limit": "Our DFT code often warns that a k-mesh, which is shifted off Γ, lacks the crystal's symmetry. For 107 bulk crystals with that warning, the HSE06 gaps were within 0.1 eV of VASP's. Its effect on the slabs is untested.", "warnings": ["BaSrTi₂O₆ is a small ordered cell, which stands for a crystal whose mixed atoms are usually disordered. Its gap and band edges may differ from a random one's by a few tenths of an eV.", "Nothing tests how far the two crystals would react in time, or whether this interface could be grown. Other faces, endings or oxygen contents can give very different values."], "caution": "Some of these results are doubtful; see the notes after them.", "substrate": {"formula": "BaSrTi2O6", "space_group": "I4mm", "lattice_lengths_A": [5.577, 5.577, 7.928], "face": "(100)", "cells_in_the_ending": 1, "outer_planes_before_relaxing": "O₂, BaSrTi₂O₂ at 1.4 Å, O₄ at 2.8 Å (the cut goes through a plane of O₄, and leaves it partly filled, with O₂)", "on_the_relaxed_bare_face": "each element's outermost atom lies at a depth of 0.0 Å for O, 0.9 Å for Ba, 1.1 Å for Sr and 1.2 Å for Ti", "hse06_gap_eV": 3.31, "r2scan_rvv10_gap_without_spin_orbit_coupling_eV": 2.23, "spin_orbit_coupling_included": true, "bare_ionisation_energy_eV": 7.02, "bare_electron_affinity_eV": 3.72}, "film": {"formula": "GaP", "space_group": "F-43m", "lattice_lengths_A": [5.434, 5.434, 5.434], "face": "(110)", "cells_in_the_ending": 1, "outer_planes_before_relaxing": "GaP, GaP at 1.9 Å", "on_the_relaxed_bare_face": "each element's outermost atom lies at a depth of 0.0 Å for P and 0.6 Å for Ga", "note": "The lattice lengths are the unstrained crystal's, and the bare levels the strained film's.", "hse06_gap_eV": 2.21, "r2scan_rvv10_gap_without_spin_orbit_coupling_eV": 1.79, "spin_orbit_coupling_included": true, "bare_ionisation_energy_eV": 5.82, "bare_electron_affinity_eV": 3.61}, "fit": "2 cells of GaP(110) on 1 of BaSrTi₂O₆(100), with [001] along [010], in 44.2 Å² and 110 atoms; the film is strained by +3.2% and +2.6% in the plane and −1.2% along its normal", "values": {"valence_offset_eV": 1.37, "conduction_offset_eV": 0.28, "work_of_separation_J_per_m2": 0.67, "shortest_distance_across_A": 1.62, "interface_dipole_eV": 0.17, "alignment": "staggered (type II), with the lower conduction edge in BaSrTi₂O₆ and the higher valence edge in GaP"}, "standard_errors": {}, "definitions": {"valence_offset_eV": "The film's valence edge less the substrate's.", "conduction_offset_eV": "The film's conduction edge less the substrate's.", "work_of_separation_J_per_m2": "The energy to part the interface into two relaxed slabs, with the film still strained.", "shortest_distance_across_A": "The shortest distance between an atom of the substrate and one of the film.", "interface_dipole_eV": "How far joining raises the film's levels against the substrate's, from where a common vacuum level puts them."}, "search": ["the learned potential PET-MAD, with D3's dispersion, relaxed 32 placings, and has a work of separation of 0.86 J/m² for this one", "BaSrTi₂O₆ ends, before relaxing and in one cell of its face, in O₂, BaSrTi₂O₂ at 1.4 Å, O₄ at 2.8 Å (the cut goes through a plane of O₄, and leaves it partly filled, with O₂)", "GaP ends, before relaxing and in one cell of its face, in GaP, GaP at 1.9 Å", "BaSrTi₂O₆'s indices are on its ordered cell's axes, and its (100) is the (110) face of its parent perovskite"], "other_endings": [], "bonding": "shortest distance across 1.62 Å (P–O, the film's atom first); contacts within 1.17 times their covalent radii and 0.7 Å of both atoms' shortest: P–O 2.3 per nm² at 1.62 Å, Ga–O 4.5 per nm² at 1.90–1.99 Å, P–Ti 2.3 per nm² at 2.93 Å, P–Ba 2.3 per nm² at 3.31 Å", "structure": {"cell_A": [[5.577, 0.0, 0.0], [0.0, 7.928, 0.0], [0.0, 0.0, 51.2]], "symbols": "O O Ba Sr Ti Ti O O O O O O Ba Sr Ti Ti O O O O O O Ba Sr Ti Ti O O O O O O Ba Sr Ti Ti O O O O O O Ba Sr Ti Ti O O O O O O Ba Sr Ti Ti O O O O O O Ba Sr Ti Ti O O O O Ga P Ga P Ga P Ga P Ga P Ga P Ga P Ga P Ga P Ga P Ga P Ga P Ga P Ga P Ga P Ga P Ga P Ga P Ga P Ga P", "substrate_atoms": 70, "positions_from_the_learned_potential_A": [[1.21, 2.05, 6.81], [4.34, 5.78, 6.81], [5.57, 7.88, 7.74], [5.55, 3.92, 7.98], [3.04, 5.9, 7.98], [2.51, 1.96, 7.97], [2.77, 7.87, 7.86], [2.8, 3.89, 7.97], [4.06, 5.95, 9.47], [1.21, 5.86, 9.17], [1.5, 1.87, 9.46], [4.34, 1.91, 9.19], [2.77, 3.93, 10.74], [2.8, 7.92, 10.73], [5.52, 1.98, 10.7], [0.05, 5.98, 10.7], [5.57, 3.87, 10.69], [0.02, 7.84, 10.71], [1.4, 1.91, 12.1], [4.18, 1.91, 12.1], [4.19, 5.87, 12.11], [1.39, 5.87, 12.11], [0.0, 7.89, 13.5], [0.0, 3.95, 13.5], [2.79, 5.95, 13.5], [2.79, 1.98, 13.5], [2.79, 7.84, 13.5], [2.79, 3.88, 13.5], [4.19, 5.87, 14.89], [1.39, 5.87, 14.89], [1.4, 1.91, 14.9], [4.18, 1.91, 14.9], [2.79, 3.93, 16.29], [2.79, 7.92, 16.29], [0.0, 1.98, 16.29], [0.0, 5.95, 16.29], [0.0, 3.88, 16.29], [0.0, 7.84, 16.29], [1.4, 1.91, 17.68], [4.18, 1.91, 17.68], [4.19, 5.87, 17.69], [1.39, 5.87, 17.69], [0.0, 7.89, 19.08], [0.0, 3.95, 19.08], [2.79, 5.95, 19.08], [2.79, 1.98, 19.08], [2.79, 7.84, 19.08], [2.79, 3.88, 19.08], [4.16, 5.89, 20.56], [1.36, 5.88, 20.5], [1.43, 1.9, 20.57], [4.21, 1.94, 20.52], [2.8, 3.9, 21.82], [2.8, 0.0, 21.77], [0.02, 1.89, 21.87], [5.57, 5.92, 21.84], [0.03, 3.91, 22.0], [5.53, 7.87, 21.91], [1.35, 1.82, 23.47], [4.12, 1.82, 23.32], [4.3, 5.89, 23.49], [1.53, 6.13, 23.22], [0.03, 7.92, 24.87], [0.05, 3.85, 24.56], [2.73, 5.87, 24.51], [2.9, 2.06, 24.67], [3.0, 7.69, 25.24], [2.66, 3.95, 24.54], [1.09, 5.67, 25.87], [4.18, 2.46, 25.98], [5.51, 5.62, 43.81], [4.39, 3.63, 44.39], [3.1, 3.64, 42.39], [1.75, 5.62, 42.33], [0.31, 5.62, 40.41], [4.51, 3.64, 40.44], [3.11, 3.64, 38.54], [1.74, 5.62, 38.54], [0.32, 5.62, 36.64], [4.53, 3.64, 36.64], [3.11, 3.64, 34.74], [1.74, 5.62, 34.74], [0.32, 5.62, 32.84], [4.53, 3.64, 32.84], [3.07, 3.64, 31.01], [1.75, 5.64, 30.95], [0.31, 5.62, 29.09], [4.57, 3.64, 29.19], [3.18, 3.34, 27.39], [1.88, 5.53, 27.29], [5.51, 1.65, 43.81], [4.39, 7.6, 44.39], [3.1, 7.6, 42.39], [1.75, 1.65, 42.33], [0.31, 1.66, 40.41], [4.51, 7.6, 40.44], [3.11, 7.6, 38.54], [1.74, 1.66, 38.54], [0.32, 1.66, 36.64], [4.53, 7.6, 36.64], [3.11, 7.6, 34.74], [1.74, 1.66, 34.74], [0.32, 1.66, 32.84], [4.53, 7.6, 32.84], [3.14, 7.6, 30.93], [1.76, 1.64, 30.96], [0.3, 1.66, 29.13], [4.55, 7.62, 28.95], [2.87, 7.71, 27.27], [1.55, 1.71, 27.16]], "relaxed_positions_A": [[1.21, 2.05, 6.81], [4.34, 5.78, 6.81], [5.57, 7.88, 7.74], [5.55, 3.92, 7.98], [3.04, 5.9, 7.98], [2.51, 1.96, 7.97], [2.77, 7.87, 7.86], [2.8, 3.89, 7.97], [4.06, 5.95, 9.47], [1.21, 5.86, 9.17], [1.5, 1.87, 9.46], [4.34, 1.91, 9.19], [2.77, 3.93, 10.74], [2.8, 7.92, 10.73], [5.52, 1.98, 10.7], [0.05, 5.98, 10.7], [5.57, 3.87, 10.69], [0.02, 7.84, 10.71], [1.4, 1.91, 12.1], [4.18, 1.91, 12.1], [4.19, 5.87, 12.11], [1.39, 5.87, 12.11], [0.0, 7.89, 13.5], [0.0, 3.95, 13.5], [2.79, 5.95, 13.5], [2.79, 1.98, 13.5], [2.79, 7.84, 13.5], [2.79, 3.88, 13.5], [4.19, 5.87, 14.89], [1.39, 5.87, 14.89], [1.4, 1.91, 14.9], [4.18, 1.91, 14.9], [2.79, 3.93, 16.29], [2.79, 7.92, 16.29], [0.0, 1.98, 16.29], [0.0, 5.95, 16.29], [0.0, 3.88, 16.29], [0.0, 7.84, 16.29], [1.4, 1.91, 17.68], [4.18, 1.91, 17.68], [4.19, 5.87, 17.69], [1.39, 5.87, 17.69], [0.0, 7.89, 19.08], [0.0, 3.95, 19.08], [2.79, 5.95, 19.08], [2.79, 1.98, 19.08], [2.79, 7.84, 19.08], [2.79, 3.88, 19.08], [4.15, 5.89, 20.56], [1.37, 5.88, 20.49], [1.43, 1.91, 20.57], [4.21, 1.94, 20.52], [2.8, 3.91, 21.82], [2.8, -0.02, 21.74], [0.01, 1.89, 21.86], [5.58, 5.92, 21.84], [0.04, 3.92, 22.01], [5.54, 7.88, 21.91], [1.37, 1.82, 23.5], [4.13, 1.84, 23.33], [4.26, 5.91, 23.5], [1.49, 6.13, 23.25], [0.02, 7.91, 24.82], [0.02, 3.83, 24.54], [2.72, 5.85, 24.53], [2.9, 2.02, 24.66], [2.99, 7.72, 25.3], [2.66, 3.96, 24.57], [1.02, 5.64, 25.92], [4.16, 2.47, 26.03], [5.49, 5.62, 43.88], [4.37, 3.63, 44.45], [3.08, 3.64, 42.46], [1.72, 5.62, 42.4], [0.28, 5.62, 40.48], [4.48, 3.64, 40.51], [3.08, 3.64, 38.6], [1.72, 5.62, 38.6], [0.29, 5.62, 36.71], [4.5, 3.64, 36.71], [3.08, 3.64, 34.81], [1.72, 5.62, 34.81], [0.29, 5.62, 32.91], [4.5, 3.64, 32.91], [3.05, 3.64, 31.05], [1.72, 5.63, 31.02], [0.31, 5.61, 29.12], [4.53, 3.64, 29.22], [3.15, 3.34, 27.38], [1.87, 5.52, 27.3], [5.49, 1.65, 43.88], [4.37, 7.6, 44.45], [3.08, 7.6, 42.46], [1.72, 1.65, 42.4], [0.28, 1.66, 40.48], [4.48, 7.6, 40.51], [3.08, 7.6, 38.6], [1.72, 1.66, 38.6], [0.29, 1.66, 36.71], [4.5, 7.6, 36.71], [3.08, 7.6, 34.81], [1.72, 1.66, 34.81], [0.29, 1.66, 32.91], [4.5, 7.6, 32.91], [3.11, 7.6, 30.98], [1.72, 1.64, 31.02], [0.25, 1.66, 29.17], [4.51, 7.6, 29.01], [2.83, 7.73, 27.28], [1.5, 1.72, 27.22]], "largest_force_eV_per_A": 0.056}, "notes_on_the_results": {"warnings": ["The slab of BaSrTi₂O₆ carries a field, by which its levels are put 0.27 eV lower at the interface than in its middle. The values are less sure for that.", "BaSrTi₂O₆'s bare levels, and so the dipole, are those of its partly filled plane, and may be far from a real surface's. So may the line-up, where the crystals hardly bond.", "The slab of GaP carries a field, by which its levels are put 0.13 eV lower at the interface than in its middle. The values are less sure for that.", "The joined cell has next to no gap in r²SCAN, so the offsets depend on how the states there are filled."]}, "run_times": ["structure search with the learned potential PET-MAD and D3 (110 atoms): 331 s on 16 vCPUs (AMD EPYC).", "r²SCAN+rVV10 potentials and edges of a bulk crystal in our DFT code, 2 runs (2 to 10 atoms): 3 to 10 s each on 16 vCPUs (AMD EPYC).", "HSE06 band edges of a bulk crystal in our DFT code, 2 runs (2 to 10 atoms): 8 to 11 s each on 16 vCPUs (AMD EPYC, Intel Xeon).", "r²SCAN+rVV10 relaxation of a slab in our DFT code, 3 runs (40 to 110 atoms): 23 to 533 s each on 16 vCPUs (AMD EPYC).", "r²SCAN+rVV10 single point of a slab in our DFT code, 3 runs (40 to 110 atoms): 43 to 261 s each on 16 vCPUs (AMD EPYC, Intel Xeon)."]}